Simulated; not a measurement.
{"material": "R-3m BaNiF₆(10-10) on P2₁ HfZrO₄(001) [ferroelectric hafnia (100)]", "family": "junctions of semiconductors and insulators", "design": {"substrate": "HfZrO4 P2_1", "film": "BaNiF6", "fit": 1}, "method": "One abrupt interface between two stoichiometric slabs in vacuum, at 0 K, with the film strained to the substrate. Indices are on the axes of each space group's standard setting. Each crystal was relaxed beforehand in r²SCAN+rVV10 in VASP. The learned potential PET-MAD ranked its faces and endings, and with D3 chose the arrangement, and but for magnetic metals and some other magnets set the film's thinning and inner displacements and each slab's far face, which DFT holds as they are. r²SCAN+rVV10 in our DFT code (PAW, 480 eV, dipole correction) relaxed up to 6 Å on each side of the interface, and the same atoms of each slab alone, for up to three pairs of endings. The values are those of the pair with the highest work of separation less the cost of its two cuts, which is the potential's less what the bare slabs gain in DFT. Band edges are those of the unstrained bulk crystals in HSE06, plus any spin–orbit shift from r²SCAN in VASP, lined up by the atoms' potentials in each slab's middle, and followed to the interface along any field there.", "check_against_measurements": {"summary": "The valence offsets were compared with published measurements on 103 pairs, whatever face was measured, and the conduction offsets on 40, many of them derived from measured gaps. They were 0.91 and 0.93 eV off (root mean square). Half of the valence offsets were within 0.38 eV, but 19 missed by over 1 eV, and the worst by 3.9 eV. Sorted afterwards, those with a face that is said to be made neutral by a partly filled plane, or with a warning of a field, did no better than predicting no change, and those with a gap of over 6 eV were about 1.2 eV off. The work and the dipole are unchecked. About a fifth of the library was added after this comparison: most of its magnets, ordered alloys and semimetals, every crystal of over 24 atoms, and those with Pr, Nd or a noble gas.", "properties": {"valence offset": {"bar": "missed, with a mean error in a change of 0.92 eV, against a bar of 0.35 and 1.76 for predicting no change", "least_change_taken_as_resolved": "0.95 eV"}, "conduction offset": {"bar": "missed, with a mean error in a change of 0.70 eV, against a bar of 0.35 and 1.42 for predicting no change", "least_change_taken_as_resolved": "0.95 eV"}}}, "warnings": ["Under this face, HfZrO₄'s ordered cell has planes with unlike shares of Hf and Zr, where a random alloy's are alike. So its bare levels and the values belong to this ordering and ending, and needn't be the alloy's.", "HfZrO₄ is a small ordered cell, which stands for a crystal whose mixed atoms are usually disordered. Its gap and band edges may differ from a random one's by a few tenths of an eV.", "Nothing tests how far the two crystals would react in time, or whether this interface could be grown. Other faces, endings or oxygen contents can give very different values."], "caution": "Some of these results are doubtful; see the notes after them.", "substrate": {"formula": "HfZrO4", "space_group": "P2_1", "lattice_lengths_A": [5.039, 5.06, 5.247], "face": "(001)", "cells_in_the_ending": 1, "outer_planes_before_relaxing": "O, O at 0.5 Å, Hf at 1.0 Å, Hf at 1.4 Å (the cut goes through a plane of O₂, and leaves it partly filled, with O)", "on_the_relaxed_bare_face": "each element's outermost atom lies at a depth of 0.0 Å for O, 0.9 Å for Hf and 3.5 Å for Zr", "hse06_gap_eV": 5.72, "r2scan_rvv10_gap_without_spin_orbit_coupling_eV": 4.6, "spin_orbit_coupling_included": true, "bare_ionisation_energy_eV": 8.74, "bare_electron_affinity_eV": 3.02}, "film": {"formula": "BaNiF6", "space_group": "R-3m", "lattice_lengths_A": [7.248, 7.248, 6.913], "face": "(10-10)", "cells_in_the_ending": 1, "outer_planes_before_relaxing": "F, F₂ at 0.7 Å, BaNi at 1.4 Å, F₃ at 2.1 Å (the cut goes through a plane of F₃, and leaves it partly filled, with F)", "on_the_relaxed_bare_face": "each element's outermost atom lies at a depth of 0.0 Å for F, 1.4 Å for Ni and 1.5 Å for Ba", "note": "The lattice lengths are the unstrained crystal's, and the bare levels the strained film's.", "hse06_gap_eV": 3.98, "r2scan_rvv10_gap_without_spin_orbit_coupling_eV": 2.13, "spin_orbit_coupling_included": true, "bare_ionisation_energy_eV": 10.62, "bare_electron_affinity_eV": 6.64}, "fit": "1 cell of BaNiF₆(10-10) on 2 of HfZrO₄(001), with [1-210] along [110], in 51.0 Å² and 168 atoms; the film is strained by +3.3% and −1.5% in the plane and −0.1% along its normal", "values": {"valence_offset_eV": -2.43, "conduction_offset_eV": -4.17, "work_of_separation_J_per_m2": 1.25, "shortest_distance_across_A": 1.82, "interface_dipole_eV": -0.55, "alignment": "staggered (type II), with the lower conduction edge in BaNiF₆ and the higher valence edge in HfZrO₄"}, "standard_errors": {}, "definitions": {"valence_offset_eV": "The film's valence edge less the substrate's.", "conduction_offset_eV": "The film's conduction edge less the substrate's.", "work_of_separation_J_per_m2": "The energy to part the interface into two relaxed slabs, with the film still strained.", "shortest_distance_across_A": "The shortest distance between an atom of the substrate and one of the film.", "interface_dipole_eV": "How far joining raises the film's levels against the substrate's, from where a common vacuum level puts them."}, "search": ["the learned potential PET-MAD, with D3's dispersion, relaxed 64 placings of 2 pairs of endings, and has a work of separation of 1.45 J/m² for this one", "HfZrO₄ ends, before relaxing and in one cell of its face, in O, O at 0.5 Å, Hf at 1.0 Å, Hf at 1.4 Å (the cut goes through a plane of O₂, and leaves it partly filled, with O)", "BaNiF₆ ends, before relaxing and in one cell of its face, in F, F₂ at 0.7 Å, BaNi at 1.4 Å, F₃ at 2.1 Å (the cut goes through a plane of F₃, and leaves it partly filled, with F)", "HfZrO₄'s indices are on its ordered cell's axes, and its (001) is the (100) face of its parent ferroelectric hafnia"], "other_endings": ["in the same DFT with HfZrO₄ ending in O, O at 0.5 Å, Zr at 1.1 Å, Zr at 1.4 Å (the cut goes through a plane of O₂, and leaves it partly filled, with O), which ranks 0.07 J/m² behind: valence offset −2.56 eV, conduction offset −4.30 eV, dipole −0.46 eV and work of separation 1.17 J/m², with a bare ionisation energy of 8.52 eV for HfZrO₄ and Ni–O nearest across (its joined cell's furthest atom, of F, moved 2.55 Å; less sure, for a field in a slab, a rearranged joined cell and the start of a reaction or of mixing)"], "bonding": "shortest distance across 1.82 Å (Ni–O, the film's atom first); contacts within 1.17 times their covalent radii and 0.7 Å of both atoms' shortest: Ni–O 2.0 per nm² at 1.82 Å, F–Hf 9.8 per nm² at 2.10–2.52 Å, Ba–O 2.0 per nm² at 2.49 Å", "structure": {"cell_A": [[5.039, 5.06, 0.0], [-5.039, 5.06, 0.0], [0.0, 0.0, 56.0]], "symbols": "O O Zr Zr O O O O Hf Hf O O O O Zr Zr O O O O Hf Hf O O O O Zr Zr O O O O Hf Hf O O O O Zr Zr O O O O Hf Hf O O O O Zr Zr O O O O Hf Hf O O O O Zr Zr O O O O Hf Hf O O O O Zr Zr O O O O Hf Hf O O O O Zr Zr O O O O Hf Hf O O F F F Ba Ni F F F F F F Ba Ni F F F F F F Ba Ni F F F F F F Ba Ni F F F F F F Ba Ni F F F F F F Ba Ni F F F F F F Ba Ni F F F F F F Ba Ni F F F F F F Ba Ni F F F", "substrate_atoms": 96, "positions_from_the_learned_potential_A": [[-0.03, 1.25, 7.6], [2.55, 3.94, 7.78], [-1.22, 7.59, 8.56], [1.22, 5.11, 8.71], [-2.75, 6.67, 9.41], [-0.08, 8.85, 9.68], [-0.12, 6.33, 10.21], [2.31, 4.19, 10.53], [1.2, 2.53, 11.14], [3.86, 5.08, 11.45], [-2.21, 6.81, 12.03], [0.19, 3.79, 12.44], [0.18, 1.27, 12.76], [2.89, 4.36, 13.24], [-1.18, 7.57, 13.77], [1.18, 5.04, 14.1], [-2.9, 6.89, 14.63], [-0.2, 8.84, 15.18], [-0.21, 6.31, 15.35], [2.17, 4.34, 15.87], [1.16, 2.52, 16.39], [3.87, 5.05, 16.73], [-2.18, 6.87, 17.25], [0.2, 3.78, 17.78], [0.19, 1.25, 17.95], [2.9, 4.36, 18.49], [-1.18, 7.57, 19.02], [1.18, 5.04, 19.35], [-2.9, 6.89, 19.88], [-0.2, 8.84, 20.42], [-0.21, 6.31, 20.59], [2.17, 4.34, 21.12], [1.16, 2.52, 21.64], [3.87, 5.05, 21.98], [-2.18, 6.87, 22.5], [0.19, 3.79, 22.96], [0.18, 1.26, 23.25], [2.87, 4.32, 23.71], [-1.18, 7.58, 24.27], [1.2, 5.04, 24.59], [-2.84, 6.85, 25.18], [-0.16, 8.88, 25.56], [-0.22, 6.33, 25.84], [2.27, 4.23, 26.46], [1.13, 2.62, 27.08], [3.87, 5.09, 27.23], [-2.59, 6.46, 27.95], [-0.01, 3.87, 28.1], [-0.03, 6.31, 7.6], [-2.49, 3.94, 7.78], [-1.22, 2.53, 8.56], [-3.82, 5.11, 8.71], [2.29, 6.67, 9.41], [-0.08, 3.79, 9.68], [-0.12, 1.27, 10.21], [-2.73, 4.19, 10.53], [1.2, 7.59, 11.14], [-1.18, 5.08, 11.45], [2.83, 6.81, 12.03], [0.19, 8.85, 12.44], [0.18, 6.33, 12.76], [-2.15, 4.36, 13.24], [-1.18, 2.51, 13.77], [-3.86, 5.04, 14.1], [2.14, 6.89, 14.63], [-0.2, 3.78, 15.18], [-0.21, 1.25, 15.35], [-2.87, 4.34, 15.87], [1.16, 7.58, 16.39], [-1.17, 5.05, 16.73], [2.86, 6.87, 17.25], [0.2, 8.84, 17.78], [0.19, 6.31, 17.95], [-2.14, 4.36, 18.49], [-1.18, 2.51, 19.02], [-3.86, 5.04, 19.35], [2.14, 6.89, 19.88], [-0.2, 3.78, 20.42], [-0.21, 1.25, 20.59], [-2.87, 4.34, 21.12], [1.16, 7.58, 21.64], [-1.17, 5.05, 21.98], [2.86, 6.87, 22.5], [0.2, 8.85, 22.97], [0.2, 6.31, 23.21], [-2.17, 4.33, 23.7], [-1.18, 2.54, 24.32], [-3.8, 5.09, 24.64], [2.24, 6.76, 25.23], [-0.09, 3.78, 25.53], [-0.15, 1.29, 26.02], [-2.74, 4.2, 26.31], [1.09, 7.65, 26.92], [-1.2, 5.17, 27.23], [2.7, 6.84, 27.92], [0.15, 8.98, 28.07], [-2.3, 2.36, 48.4], [0.34, 8.07, 47.7], [-2.99, 4.73, 47.64], [-0.52, 0.54, 46.8], [1.96, 8.15, 47.0], [-1.57, 6.69, 46.23], [-1.43, 3.22, 46.28], [1.82, 6.48, 46.33], [1.08, 2.3, 45.68], [2.8, 4.0, 45.62], [1.2, 8.86, 45.51], [0.1, 4.96, 44.82], [-2.38, 7.45, 44.86], [-0.7, 0.76, 44.12], [-0.79, 7.58, 44.08], [-2.55, 5.84, 44.13], [1.93, 6.45, 43.46], [-1.4, 3.14, 43.42], [1.85, 3.18, 43.47], [1.02, 9.08, 42.71], [-1.5, 1.51, 42.71], [0.12, 4.99, 42.05], [0.12, 1.65, 41.99], [3.46, 4.94, 42.0], [-2.28, 5.59, 41.34], [-0.58, 7.36, 41.33], [2.76, 7.31, 41.29], [1.86, 3.2, 40.62], [-0.66, 5.73, 40.62], [-4.08, 4.15, 39.95], [0.96, 5.87, 39.9], [-0.74, 4.1, 39.91], [3.6, 4.75, 39.25], [0.26, 1.46, 39.24], [-1.44, 6.47, 39.2], [-2.34, 2.36, 38.53], [-4.86, 4.89, 38.53], [1.8, 3.31, 37.86], [-3.24, 5.02, 37.8], [0.1, 8.31, 37.82], [-0.6, 3.9, 37.16], [1.1, 5.68, 37.15], [4.44, 5.62, 37.1], [-1.5, 6.57, 36.44], [1.02, 4.04, 36.44], [-2.4, 2.46, 35.77], [2.64, 4.18, 35.71], [0.94, 2.41, 35.73], [0.24, 8.12, 35.07], [-3.1, 4.83, 35.06], [0.24, 4.78, 35.01], [-0.69, 0.71, 34.46], [1.85, 8.26, 34.35], [-1.45, 6.73, 33.57], [-1.6, 3.35, 33.54], [1.74, 6.64, 33.59], [1.14, 2.17, 32.97], [2.86, 4.02, 32.75], [1.0, 9.03, 32.98], [0.22, 4.84, 32.22], [-2.32, 7.4, 32.16], [-1.01, 1.36, 31.24], [-0.76, 7.51, 31.31], [-2.35, 5.73, 31.52], [1.61, 6.71, 30.42], [-1.8, 3.44, 29.93], [1.81, 2.96, 30.77], [-4.31, 4.43, 30.51], [3.22, 6.73, 29.65], [-0.11, 1.41, 28.79], [3.13, 4.92, 29.33], [0.11, 6.45, 28.32]], "relaxed_positions_A": [[-0.03, 1.25, 7.6], [2.55, 3.94, 7.78], [-1.22, 7.59, 8.56], [1.22, 5.11, 8.71], [-2.75, 6.67, 9.41], [-0.08, 8.85, 9.68], [-0.12, 6.33, 10.21], [2.31, 4.19, 10.53], [1.2, 2.53, 11.14], [3.86, 5.08, 11.45], [-2.21, 6.81, 12.03], [0.19, 3.79, 12.44], [0.18, 1.27, 12.76], [2.89, 4.36, 13.24], [-1.18, 7.57, 13.77], [1.18, 5.04, 14.1], [-2.9, 6.89, 14.63], [-0.2, 8.84, 15.18], [-0.21, 6.31, 15.35], [2.17, 4.34, 15.87], [1.16, 2.52, 16.39], [3.87, 5.05, 16.73], [-2.18, 6.87, 17.25], [0.2, 3.78, 17.78], [0.19, 1.25, 17.95], [2.9, 4.36, 18.49], [-1.18, 7.57, 19.02], [1.18, 5.04, 19.35], [-2.9, 6.89, 19.88], [-0.2, 8.84, 20.42], [-0.21, 6.31, 20.59], [2.17, 4.34, 21.12], [1.16, 2.52, 21.64], [3.87, 5.05, 21.98], [-2.18, 6.87, 22.5], [0.19, 3.79, 22.98], [0.18, 1.27, 23.26], [2.87, 4.33, 23.73], [-1.19, 7.58, 24.26], [1.19, 5.04, 24.58], [-2.85, 6.86, 25.19], [-0.17, 8.88, 25.57], [-0.22, 6.34, 25.83], [2.25, 4.23, 26.47], [1.13, 2.62, 27.06], [3.85, 5.1, 27.21], [-2.61, 6.44, 27.94], [-0.06, 3.84, 28.1], [-0.03, 6.31, 7.6], [-2.49, 3.94, 7.78], [-1.22, 2.53, 8.56], [-3.82, 5.11, 8.71], [2.29, 6.67, 9.41], [-0.08, 3.79, 9.68], [-0.12, 1.27, 10.21], [-2.73, 4.19, 10.53], [1.2, 7.59, 11.14], [-1.18, 5.08, 11.45], [2.83, 6.81, 12.03], [0.19, 8.85, 12.44], [0.18, 6.33, 12.76], [-2.15, 4.36, 13.24], [-1.18, 2.51, 13.77], [-3.86, 5.04, 14.1], [2.14, 6.89, 14.63], [-0.2, 3.78, 15.18], [-0.21, 1.25, 15.35], [-2.87, 4.34, 15.87], [1.16, 7.58, 16.39], [-1.17, 5.05, 16.73], [2.86, 6.87, 17.25], [0.2, 8.84, 17.78], [0.19, 6.31, 17.95], [-2.14, 4.36, 18.49], [-1.18, 2.51, 19.02], [-3.86, 5.04, 19.35], [2.14, 6.89, 19.88], [-0.2, 3.78, 20.42], [-0.21, 1.25, 20.59], [-2.87, 4.34, 21.12], [1.16, 7.58, 21.64], [-1.17, 5.05, 21.98], [2.86, 6.87, 22.5], [0.2, 8.85, 22.99], [0.21, 6.31, 23.22], [-2.16, 4.34, 23.73], [-1.18, 2.54, 24.31], [-3.82, 5.09, 24.63], [2.25, 6.76, 25.27], [-0.1, 3.8, 25.55], [-0.16, 1.29, 26.02], [-2.76, 4.18, 26.33], [1.08, 7.64, 26.9], [-1.2, 5.16, 27.2], [2.71, 6.85, 27.95], [0.14, 8.98, 28.07], [-2.29, 2.36, 48.32], [0.36, 8.07, 47.63], [-2.97, 4.73, 47.57], [-0.51, 0.54, 46.72], [1.97, 8.15, 46.92], [-1.56, 6.69, 46.15], [-1.41, 3.22, 46.2], [1.84, 6.48, 46.25], [1.1, 2.3, 45.6], [2.82, 4.0, 45.54], [1.22, 8.86, 45.44], [0.12, 4.96, 44.75], [-2.36, 7.45, 44.79], [-0.68, 0.76, 44.05], [-0.78, 7.58, 44.0], [-2.53, 5.84, 44.06], [1.95, 6.45, 43.38], [-1.38, 3.14, 43.35], [1.86, 3.18, 43.4], [1.04, 9.08, 42.64], [-1.48, 1.51, 42.64], [0.14, 4.99, 41.97], [0.13, 1.65, 41.91], [3.48, 4.94, 41.93], [-2.26, 5.59, 41.27], [-0.57, 7.36, 41.26], [2.78, 7.31, 41.21], [1.87, 3.2, 40.55], [-0.64, 5.73, 40.55], [-4.06, 4.15, 39.88], [0.97, 5.87, 39.82], [-0.72, 4.1, 39.84], [3.62, 4.75, 39.18], [0.27, 1.46, 39.16], [-1.42, 6.47, 39.12], [-2.33, 2.36, 38.45], [-4.84, 4.89, 38.45], [1.82, 3.31, 37.79], [-3.23, 5.02, 37.73], [0.12, 8.31, 37.75], [-0.58, 3.9, 37.09], [1.11, 5.68, 37.07], [4.46, 5.62, 37.03], [-1.49, 6.57, 36.36], [1.04, 4.04, 36.36], [-2.38, 2.46, 35.7], [2.65, 4.18, 35.64], [0.96, 2.41, 35.65], [0.26, 8.12, 35.0], [-3.09, 4.83, 34.98], [0.26, 4.78, 34.94], [-0.69, 0.72, 34.3], [1.86, 8.26, 34.28], [-1.45, 6.71, 33.57], [-1.58, 3.35, 33.5], [1.75, 6.63, 33.54], [1.15, 2.19, 32.96], [2.85, 4.0, 32.75], [1.03, 9.03, 32.91], [0.23, 4.84, 32.06], [-2.31, 7.38, 32.16], [-1.0, 1.23, 31.3], [-0.75, 7.49, 31.33], [-2.36, 5.72, 31.53], [1.64, 6.68, 30.44], [-1.73, 3.36, 30.05], [1.84, 2.95, 30.76], [-4.27, 4.38, 30.43], [3.24, 6.67, 29.68], [-0.12, 1.4, 28.87], [3.12, 4.9, 29.33], [0.09, 6.44, 28.31]], "largest_force_eV_per_A": 0.054}, "notes_on_the_results": {"warnings": ["HfZrO₄'s bare levels, and so the dipole, are those of its partly filled plane, and may be far from a real surface's. So may the line-up, where the crystals hardly bond.", "BaNiF₆'s bare levels, and so the dipole, are those of its partly filled plane, and may be far from a real surface's. So may the line-up, where the crystals hardly bond.", "The joined cell has rearranged, moving an atom of F in BaNiF₆ by 2.8 Å, and another search could end elsewhere.", "The crystals have begun to react or mix, and the values include that. These atoms have lost at least half of their shortest bonds to their own crystal, and are bonded to the other: 1 F of BaNiF₆ (from Ni to Hf)."]}, "run_times": ["structure search with the learned potential PET-MAD and D3 (168 atoms): 1,172 s on 16 vCPUs (AMD EPYC).", "r²SCAN+rVV10 potentials and edges of a bulk crystal in our DFT code, 2 runs (8 to 12 atoms): 6 to 9 s each on 16 vCPUs (AMD EPYC).", "HSE06 band edges of a bulk crystal in our DFT code, 2 runs (8 to 12 atoms): 9 to 15 s each on 16 vCPUs (AMD EPYC, Intel Xeon).", "r²SCAN+rVV10 relaxation of a slab in our DFT code, 5 runs (72 to 168 atoms): 38 to 395 s each on 16 vCPUs (AMD EPYC, Intel Xeon).", "r²SCAN+rVV10 single point of a slab in our DFT code, 5 runs (72 to 168 atoms): 54 to 464 s each on 16 vCPUs (AMD EPYC)."]}